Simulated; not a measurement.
{"material": "P4/mmm Ba₂Nb₅O₉(001) on R-3m RbTmS₂(0001)", "family": "metals on semiconductors and insulators", "design": {"substrate": "RbTmS2", "film": "Ba2Nb5O9", "fit": 1}, "method": "One abrupt interface between two stoichiometric slabs in vacuum, at 0 K, with the film strained to the substrate. Indices are on the axes of each space group's standard setting. Each crystal was relaxed beforehand in r²SCAN+rVV10 in VASP. The learned potential PET-MAD ranked its faces and endings, and with D3 chose the arrangement, and but for magnetic metals and some other magnets set the film's thinning and inner displacements and each slab's far face, which DFT holds as they are. r²SCAN+rVV10 in our DFT code (PAW, 480 eV, dipole correction) relaxed up to 6 Å on each side of the interface, and the same atoms of each slab alone, for up to three pairs of endings. The values are those of the pair with the highest work of separation less the cost of its two cuts, which is the potential's less what the bare slabs gain in DFT. Band edges are those of the unstrained bulk crystals in HSE06, plus any spin–orbit shift from r²SCAN in VASP, lined up by the atoms' potentials in each slab's middle, and followed to the interface along any field there.", "check_against_measurements": {"summary": "The barriers were compared with published measurements on 249 pairs, whatever face was measured and with a pair's two barriers related by its measured gap, and were 0.45 eV off for electrons and 0.53 for holes (root mean square), with the largest misses on wide gaps. Their differences between two substrates under one metal beat predicting none, though for electrons only narrowly without the gaps of over 5 eV, but those between two metals on one substrate didn't: they were 0.44 eV off against 0.38, though 70% of those measured at 0.2 eV or more had the right sign. The works were compared with those of 62 pairs, mostly from liquid drops on ceramics or glass and then raised by 28% (the median by which the solid metals' calculated surface energies exceed their liquids' measured surface tensions), and were 0.76 J/m² too high on average, most of all on nitrides, SiC and diamond, and their differences were worse than predicting none (1.04 against 0.54 J/m²). The dipole is unchecked. Where two metals' barriers were calculated to differ by 0.65 eV or more, the measured difference was typically a third of that, so a ranking of metals is the calculation's, and may not hold in real contacts. The 25 electron barriers that were calculated at 0.6 eV or less, with 1.5 eV or more for holes, were 0.5 eV too low on average. About a fifth of the library was added after this comparison: most of its magnets, ordered alloys and semimetals, every crystal of over 24 atoms, and those with Pr, Nd or a noble gas. Eleven electron barriers with those metals, seven of them Cr's, were then 0.77 eV off, or 0.43 without Cr on BN, which was 2.2 eV too low. Three more were stopped unfinished.", "properties": {"electron barrier": {"bar": "missed, with an error in a change of substrate of 0.63 eV, against a bar of 0.40 and 1.31 for predicting no change", "least_change_taken_as_resolved": "0.65 eV"}, "hole barrier": {"bar": "missed, with an error in a change of substrate of 0.80 eV, against a bar of 0.40 and 1.71 for predicting no change", "least_change_taken_as_resolved": "0.8 eV"}}, "failed": {"a barrier's change between two metals on one substrate": "an error of 0.44 eV, against a bar of 0.40 and 0.38 for predicting no change", "work of separation": "an error in a change of 1.04 J/m², against a bar of 0.45 and 0.54 for predicting no change"}}, "known_limit": "Against measurements of liquid metals on crystals with a gap, this method's works of separation did worse than predicting no change. They are those of ideal, clean faces, and can be many times the measured ones, above all on diamond, SiC and nitrides. Where our DFT code holds a lanthanide's 4f shell in the core, it uses pslibrary's PAW files with an added f projector. That projector was set by agreement with VASP, so a repeat in VASP isn't wholly independent.", "warnings": ["The 4f electrons of Tm are held in the core, as for a trivalent atom, by pslibrary's PAW files with an added f projector that was set by agreement with VASP.", "Nothing tests how far the two crystals would react in time, or whether this interface could be grown. Other faces, endings or oxygen contents can give very different values."], "caution": "Some of these results are doubtful; see the notes after them.", "substrate": {"formula": "RbTmS2", "space_group": "R-3m", "lattice_lengths_A": [3.982, 3.982, 22.815], "face": "(0001)", "cells_in_the_ending": 2, "outer_planes_before_relaxing": "Rb, S₂ at 2.3 Å", "on_the_relaxed_bare_face": "each element's outermost atom lies at a depth of 0.0 Å for Rb, 2.0 Å for S and 3.5 Å for Tm", "hse06_gap_eV": 3.18, "r2scan_rvv10_gap_without_spin_orbit_coupling_eV": 2.65, "spin_orbit_coupling_included": true, "bare_ionisation_energy_eV": 1.99, "bare_electron_affinity_eV": -1.2}, "film": {"formula": "Ba2Nb5O9", "space_group": "P4/mmm", "lattice_lengths_A": [4.168, 4.168, 12.203], "face": "(001)", "cells_in_the_ending": 1, "outer_planes_before_relaxing": "NbO₂, Nb₂O at 2.1 Å", "on_the_relaxed_bare_face": "each element's outermost atom lies at a depth of 0.0 Å for O, 0.1 Å for Nb and 6.2 Å for Ba", "note": "The lattice lengths are the unstrained crystal's, and the bare levels the strained film's.", "bare_work_function_eV": 2.78}, "fit": "5 cells of Ba₂Nb₅O₉(001) on 6 of RbTmS₂(0001), with [100] along [11-20], in 82.4 Å² and 152 atoms; the film is strained by −0.7% and −4.5% in the plane and +1.9% along its normal", "values": {"electron_barrier_eV": 2.95, "hole_barrier_eV": 0.23, "work_of_separation_J_per_m2": 0.39, "shortest_distance_across_A": 2.84, "interface_dipole_eV": 1.03}, "standard_errors": {}, "definitions": {"electron_barrier_eV": "The substrate's conduction edge less the Fermi level.", "hole_barrier_eV": "The Fermi level less the substrate's valence edge.", "work_of_separation_J_per_m2": "The energy to part the interface into two relaxed slabs, with the film still strained.", "shortest_distance_across_A": "The shortest distance between an atom of the substrate and one of the film.", "interface_dipole_eV": "How far joining raises the film's levels against the substrate's, from where a common vacuum level puts them."}, "search": ["the learned potential PET-MAD, with D3's dispersion, relaxed 32 placings of 2 pairs of endings, and has a work of separation of 0.44 J/m² for this one", "RbTmS₂(0001) is made neutral by a partly filled outer plane, and ends, before relaxing and in 2 cells of its face, in Rb, S₂ at 2.3 Å", "Ba₂Nb₅O₉ ends, before relaxing and in one cell of its face, in NbO₂, Nb₂O at 2.1 Å", "the potential has no spin, and was given Y in place of Tm"], "other_endings": ["in the same DFT with Ba₂Nb₅O₉ ending in BaO, NbO₂ at 2.1 Å, which ranks 0.20 J/m² behind: electron barrier 1.28 eV, hole barrier 1.90 eV, dipole +2.15 eV and work of separation 0.20 J/m², with a bare work function of 2.23 eV for Ba₂Nb₅O₉ and O–Rb nearest across (its joined cell's furthest atom, of Rb, moved 0.44 Å; less sure, for a field in a slab and states deep in a bare slab's gap)"], "bonding": "shortest distance across 2.84 Å (O–Rb, the film's atom first); contacts within 1.17 times their covalent radii and 0.7 Å of both atoms' shortest: O–Rb 14.6 per nm² at 2.84–3.23 Å, Nb–Rb 4.9 per nm² at 3.53–3.58 Å", "structure": {"cell_A": [[-1.991, 3.448, 0.0], [-17.918, -10.345, 0.0], [0.0, 0.0, 48.0]], "symbols": "Rb S S Tm Tm S S Rb Rb S S Tm Tm S S Rb Rb S S Tm Tm S S Rb Rb S S Tm Tm S S Rb Rb S S Tm Tm S S Rb Rb S S Tm Tm S S Rb Rb S S Tm Tm S S Rb Rb S S Tm Tm S S Rb Rb S S Tm Tm S S Rb Ba O Nb O O O Ba O O Nb Nb Nb O Nb O O Ba O Nb O O O Ba O O Nb Nb Nb O Nb O O Ba O Nb O O O Ba O O Nb Nb Nb O Nb O O Ba O Nb O O O Ba O O Nb Nb Nb O Nb O O Ba O Nb O O O Ba O O Nb Nb Nb O Nb O O", "substrate_atoms": 72, "positions_from_the_learned_potential_A": [[-4.0, -0.01, 6.55], [-5.98, -1.15, 8.63], [-2.0, -1.15, 8.62], [-1.98, 1.15, 10.1], [-4.0, -2.31, 10.13], [-3.97, 0.01, 11.63], [-0.01, -0.01, 11.63], [-3.98, 2.3, 13.95], [-5.97, -1.15, 13.95], [-5.97, 1.15, 16.3], [-1.99, 1.15, 16.3], [-1.99, 3.45, 17.75], [-3.98, -0.0, 17.75], [-3.98, 2.3, 19.2], [-5.97, -1.15, 19.2], [-1.99, 1.15, 21.55], [-5.97, 1.15, 21.55], [-3.94, 0.02, 23.77], [-5.99, -3.46, 23.73], [-5.92, -1.12, 25.19], [-3.94, 2.32, 25.41], [-1.99, 1.16, 26.8], [-3.99, -2.3, 26.72], [-5.75, -1.02, 28.93], [-9.98, -3.46, 6.55], [-11.95, -4.6, 8.63], [-7.97, -4.6, 8.62], [-7.95, -2.29, 10.1], [-9.98, -5.76, 10.13], [-9.95, -3.44, 11.63], [-5.99, -3.45, 11.63], [-9.95, -1.15, 13.95], [-11.95, -4.6, 13.95], [-11.95, -2.3, 16.3], [-7.96, -2.3, 16.3], [-7.96, -0.0, 17.75], [-9.95, -3.45, 17.75], [-9.95, -1.15, 19.2], [-11.95, -4.6, 19.2], [-7.96, -2.3, 21.55], [-11.95, -2.3, 21.55], [-10.01, -3.48, 23.88], [-11.92, -6.88, 23.96], [-12.0, -4.63, 25.57], [-9.95, -1.15, 25.32], [-7.86, -2.24, 26.71], [-9.9, -5.71, 26.99], [-9.58, -3.22, 28.94], [-15.95, -6.91, 6.55], [-17.92, -8.04, 8.63], [-13.94, -8.05, 8.62], [-13.93, -5.74, 10.1], [-15.95, -9.21, 10.13], [-15.92, -6.89, 11.63], [-11.96, -6.9, 11.63], [-15.93, -4.6, 13.95], [-17.92, -8.05, 13.95], [-17.92, -5.75, 16.3], [-13.94, -5.75, 16.3], [-13.94, -3.45, 17.75], [-15.93, -6.9, 17.75], [-15.93, -4.6, 19.2], [-17.92, -8.05, 19.2], [-13.94, -5.75, 21.55], [-17.92, -5.75, 21.55], [-15.91, -6.88, 23.83], [-0.02, -0.01, 23.75], [-17.98, -8.08, 25.3], [-15.94, -4.61, 25.43], [-14.02, -5.79, 26.98], [-16.02, -9.24, 26.75], [-16.33, -7.12, 28.91], [-12.92, -5.16, 41.39], [-12.13, -2.41, 41.45], [-10.13, -5.85, 39.44], [-11.13, -4.13, 39.45], [-11.93, -6.88, 39.46], [-10.14, -5.85, 37.44], [-12.92, -5.16, 37.29], [-11.13, -4.12, 35.38], [-11.93, -6.89, 35.38], [-10.13, -5.85, 35.27], [-11.13, -4.13, 33.21], [-11.92, -6.88, 33.22], [-12.93, -5.16, 33.36], [-10.18, -5.87, 31.23], [-11.15, -4.13, 31.1], [-11.93, -6.88, 31.14], [-9.33, -3.09, 41.39], [-8.55, -0.34, 41.45], [-6.55, -3.78, 39.44], [-7.55, -2.06, 39.45], [-8.34, -4.82, 39.46], [-6.55, -3.78, 37.44], [-9.34, -3.09, 37.29], [-7.54, -2.05, 35.35], [-8.34, -4.81, 35.36], [-6.55, -3.78, 35.25], [-7.54, -2.06, 33.19], [-8.35, -4.82, 33.18], [-9.34, -3.09, 33.33], [-6.56, -3.78, 31.25], [-7.57, -2.06, 31.04], [-8.37, -4.82, 31.1], [-5.75, -1.02, 41.39], [-4.96, 1.73, 41.45], [-2.97, -1.71, 39.44], [-3.96, 0.01, 39.45], [-4.76, -2.75, 39.46], [-2.97, -1.71, 37.44], [-5.75, -1.02, 37.29], [-3.96, 0.01, 35.35], [-4.76, -2.74, 35.35], [-2.97, -1.71, 35.25], [-3.95, 0.01, 33.18], [-4.75, -2.74, 33.16], [-5.75, -1.02, 33.32], [-2.92, -1.68, 31.2], [-3.96, 0.02, 31.04], [-4.76, -2.74, 31.08], [-2.17, 1.05, 41.39], [-19.3, -6.54, 41.45], [-17.3, -9.99, 39.44], [-18.3, -8.26, 39.45], [-1.18, -0.68, 39.46], [-17.3, -9.99, 37.44], [-2.17, 1.05, 37.29], [-18.29, -8.26, 35.34], [-1.17, -0.68, 35.36], [-17.3, -9.98, 35.25], [-18.29, -8.26, 33.17], [-1.17, -0.67, 33.17], [-2.17, 1.05, 33.33], [-17.32, -9.99, 31.19], [-18.28, -8.25, 31.04], [-1.17, -0.67, 31.1], [-16.5, -7.23, 41.39], [-15.71, -4.48, 41.45], [-13.72, -7.92, 39.44], [-14.71, -6.2, 39.45], [-15.51, -8.95, 39.46], [-13.72, -7.92, 37.44], [-16.5, -7.23, 37.29], [-14.73, -6.2, 35.36], [-15.51, -8.95, 35.34], [-13.73, -7.92, 35.26], [-14.71, -6.2, 33.19], [-15.51, -8.95, 33.14], [-16.5, -7.23, 33.3], [-13.67, -7.88, 31.21], [-14.69, -6.18, 31.08], [-15.49, -8.94, 31.07]], "relaxed_positions_A": [[-4.0, -0.01, 6.55], [-5.98, -1.15, 8.63], [-2.0, -1.15, 8.62], [-1.98, 1.15, 10.1], [-4.0, -2.31, 10.13], [-3.97, 0.01, 11.63], [-0.01, -0.01, 11.63], [-3.98, 2.3, 13.95], [-5.97, -1.15, 13.95], [-5.97, 1.15, 16.3], [-1.99, 1.15, 16.3], [-1.99, 3.45, 17.75], [-3.98, 0.0, 17.75], [-3.98, 2.3, 19.2], [-5.97, -1.15, 19.2], [-1.99, 1.15, 21.55], [-5.97, 1.15, 21.55], [-3.93, 0.03, 23.87], [-5.99, -3.46, 23.84], [-5.9, -1.11, 25.2], [-3.92, 2.33, 25.43], [-1.97, 1.16, 26.82], [-3.98, -2.29, 26.7], [-5.75, -1.02, 28.87], [-9.98, -3.46, 6.55], [-11.95, -4.6, 8.63], [-7.97, -4.6, 8.62], [-7.95, -2.29, 10.1], [-9.98, -5.76, 10.13], [-9.95, -3.44, 11.63], [-5.99, -3.45, 11.63], [-9.95, -1.15, 13.95], [-11.95, -4.6, 13.95], [-11.95, -2.3, 16.3], [-7.96, -2.3, 16.3], [-7.96, 0.0, 17.75], [-9.95, -3.45, 17.75], [-9.95, -1.15, 19.2], [-11.95, -4.6, 19.2], [-7.96, -2.3, 21.55], [-11.95, -2.3, 21.55], [-9.99, -3.47, 24.0], [-11.91, -6.88, 24.03], [-12.0, -4.63, 25.54], [-9.93, -1.13, 25.36], [-7.84, -2.23, 26.74], [-9.91, -5.72, 26.97], [-9.64, -3.26, 28.87], [-15.95, -6.91, 6.55], [-17.92, -8.04, 8.63], [-13.94, -8.05, 8.62], [-13.93, -5.74, 10.1], [-15.95, -9.21, 10.13], [-15.92, -6.89, 11.63], [-11.96, -6.9, 11.63], [-15.93, -4.6, 13.95], [-17.92, -8.05, 13.95], [-17.92, -5.75, 16.3], [-13.94, -5.75, 16.3], [-13.94, -3.45, 17.75], [-15.93, -6.9, 17.75], [-15.93, -4.6, 19.2], [-17.92, -8.05, 19.2], [-13.94, -5.75, 21.55], [-17.92, -5.75, 21.55], [-15.91, -6.89, 23.91], [-0.01, -0.01, 23.84], [-17.98, -8.08, 25.3], [-15.93, -4.6, 25.41], [-14.0, -5.79, 26.92], [-16.0, -9.24, 26.71], [-16.28, -7.1, 28.82], [-12.93, -5.16, 41.36], [-12.14, -2.41, 41.43], [-10.15, -5.86, 39.41], [-11.14, -4.13, 39.43], [-11.94, -6.89, 39.44], [-10.15, -5.86, 37.41], [-12.93, -5.17, 37.27], [-11.14, -4.13, 35.33], [-11.94, -6.89, 35.35], [-10.14, -5.85, 35.25], [-11.14, -4.13, 33.18], [-11.94, -6.89, 33.2], [-12.94, -5.17, 33.28], [-10.2, -5.89, 31.17], [-11.15, -4.14, 31.11], [-11.94, -6.89, 31.13], [-9.35, -3.1, 41.36], [-8.56, -0.34, 41.43], [-6.56, -3.79, 39.41], [-7.56, -2.06, 39.43], [-8.36, -4.82, 39.44], [-6.57, -3.79, 37.41], [-9.35, -3.1, 37.27], [-7.56, -2.06, 35.3], [-8.35, -4.82, 35.32], [-6.56, -3.79, 35.24], [-7.56, -2.06, 33.15], [-8.36, -4.82, 33.15], [-9.35, -3.1, 33.25], [-6.58, -3.8, 31.16], [-7.57, -2.07, 31.05], [-8.38, -4.83, 31.08], [-5.76, -1.03, 41.36], [-4.97, 1.72, 41.43], [-2.98, -1.72, 39.41], [-3.98, 0.0, 39.43], [-4.77, -2.75, 39.44], [-2.98, -1.72, 37.41], [-5.76, -1.03, 37.27], [-3.98, 0.01, 35.31], [-4.77, -2.75, 35.31], [-2.98, -1.72, 35.24], [-3.97, 0.01, 33.15], [-4.77, -2.75, 33.13], [-5.77, -1.03, 33.23], [-2.93, -1.69, 31.14], [-3.99, -0.0, 31.07], [-4.77, -2.75, 31.07], [-2.18, 1.04, 41.36], [-19.31, -6.55, 41.43], [-17.31, -9.99, 39.41], [-18.31, -8.27, 39.43], [-1.19, -0.68, 39.44], [-17.32, -10.0, 37.41], [-2.18, 1.04, 37.27], [-18.31, -8.27, 35.3], [-1.19, -0.68, 35.32], [-17.31, -9.99, 35.24], [-18.3, -8.27, 33.14], [-1.18, -0.68, 33.16], [-2.18, 1.04, 33.25], [-17.33, -10.0, 31.12], [-18.28, -8.25, 31.05], [-1.18, -0.68, 31.09], [-16.51, -7.23, 41.36], [-15.73, -4.48, 41.43], [-13.73, -7.93, 39.41], [-14.73, -6.2, 39.43], [-15.52, -8.96, 39.44], [-13.73, -7.93, 37.41], [-16.52, -7.23, 37.27], [-14.74, -6.21, 35.33], [-15.53, -8.96, 35.31], [-13.74, -7.93, 35.25], [-14.73, -6.2, 33.17], [-15.53, -8.96, 33.13], [-16.52, -7.24, 33.24], [-13.69, -7.9, 31.17], [-14.72, -6.2, 31.1], [-15.51, -8.95, 31.06]], "largest_force_eV_per_A": 0.014}, "notes_on_the_results": {"warnings": ["Alone, the slab of RbTmS₂ has states deep in its gap, as a face that isn't fully reconstructed does. Its bare levels, the dipole and the work may therefore be far from a real surface's, and so may the line-up where the crystals hardly bond.", "The joined cell has rearranged, moving an atom of Rb in RbTmS₂ by 2.1 Å, and another search could end elsewhere."]}, "run_times": ["structure search with the learned potential PET-MAD and D3 (152 atoms): 297 s on 16 vCPUs (AMD EPYC).", "r²SCAN+rVV10 potentials and edges of a bulk crystal in our DFT code (4 atoms): 6 s on 16 vCPUs (AMD EPYC).", "HSE06 band edges of a bulk crystal in our DFT code (4 atoms): 45 s on 16 vCPUs (AMD EPYC).", "r²SCAN+rVV10 relaxation of a slab in our DFT code, 7 runs (80 to 152 atoms): 361 to 10,192 s each on 16 vCPUs (AMD EPYC, Intel Xeon).", "r²SCAN+rVV10 single point of a slab in our DFT code, 4 runs (80 to 152 atoms): 215 to 7,557 s each on 16 vCPUs (AMD EPYC, Intel Xeon).", "r²SCAN+rVV10 relaxation of a slab in our DFT code (72 atoms): 160 s on 16 vCPUs (AMD EPYC).", "r²SCAN+rVV10 single point of a slab in our DFT code (72 atoms): 74 s on 16 vCPUs (AMD EPYC)."]}